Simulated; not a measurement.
{"series": "Adsorption of water and the alcohols, ROH, on fluorinated bixbyite In₂O₃(111), with 3.4 bridging F per nm²", "what_changes": "the group R", "about": "These values are gathered from the members' own records, and the series may have further members that aren't given here. A pair of members is compared in the methods that have both. The methods disagree on it if two put it in opposite orders, each by more than any stated margin, and it's otherwise too close to tell if one is within that margin. Signs are counted likewise. A percentage is null where the mean size is within the margin. Agreement between methods doesn't show that they're right.", "quantities": [{"quantity": "adsorption energy, in eV", "methods_and_checks": ["Plane-wave PAW DFT, with one adsorbate in a periodic slab's cell. A learned potential proposed the poses, r²SCAN+rVV10 relaxed the best, and the other functionals took its lowest structure, which they relaxed again on metals and left as it was elsewhere, so another form may be lower in them. Each value is for the lowest structure found in which the adsorbate stays whole, counted from the clean slab and the free adsorbate, and is negative for binding. A member that reacted in every start, or in effect in its lowest structure, is missing. Reactions weren't searched for and no barrier was calculated, so a member with no remark on a lower product may be only metastable too. Members can also differ in their cell, as each one's coverage shows, and unlike surfaces in their slab's thickness and in how fully they're ended."], "members": [{"member": "H2O", "note": "0.6 per nm²; O bonded to the surface's In at 2.25 Å, hydrogen-bonded; its class is unchecked against measurements", "r²SCAN+rVV10": -1.23, "rev-vdW-DF2": -1.05, "RPBE-D3": -0.88, "HSE06-D3": -1.15, "ωB97M-V": -1.16}, {"member": "MeOH", "note": "0.6 per nm²; O bonded to the surface's In at 2.25 Å, hydrogen-bonded; its class is unchecked against measurements", "r²SCAN+rVV10": -1.33, "rev-vdW-DF2": -1.15, "RPBE-D3": -0.99, "HSE06-D3": -1.27, "ωB97M-V": -1.29}, {"member": "EtOH", "note": "0.6 per nm²; O bonded to the surface's In at 2.24 Å, hydrogen-bonded; its class is unchecked against measurements", "r²SCAN+rVV10": -1.43, "rev-vdW-DF2": -1.23, "RPBE-D3": -1.09, "HSE06-D3": -1.39, "ωB97M-V": -1.4}, {"member": "iPrOH", "note": "0.6 per nm²; O bonded to the surface's In at 2.24 Å, hydrogen-bonded; its class is unchecked against measurements", "r²SCAN+rVV10": -1.48, "rev-vdW-DF2": -1.27, "RPBE-D3": -1.13, "HSE06-D3": -1.45, "ωB97M-V": -1.46}], "agreement": {"margin": 0.05, "all methods": {"on_each_member's_sign": {"agree": 4, "disagree": 0}, "on_each_pair's_order": {"agree": 5, "disagree": 0, "too_close_to_tell": 1}}, "rev-vdW-DF2 against r²SCAN+rVV10": {"on_each_member's_sign": {"agree": 4, "disagree": 0}, "on_each_pair's_order": {"agree": 5, "disagree": 0, "too_close_to_tell": 1}, "mean_difference": 0.193, "mean_absolute_difference_as_percent_of_the_mean_size": 14.1, "mean_absolute_difference_in_changes_between_members_as_percent_of_their_mean_size": 12.9}, "RPBE-D3 against r²SCAN+rVV10": {"on_each_member's_sign": {"agree": 4, "disagree": 0}, "on_each_pair's_order": {"agree": 5, "disagree": 0, "too_close_to_tell": 1}, "mean_difference": 0.345, "mean_absolute_difference_as_percent_of_the_mean_size": 25.2, "mean_absolute_difference_in_changes_between_members_as_percent_of_their_mean_size": 4.7}, "HSE06-D3 against r²SCAN+rVV10": {"on_each_member's_sign": {"agree": 4, "disagree": 0}, "on_each_pair's_order": {"agree": 5, "disagree": 0, "too_close_to_tell": 1}, "mean_difference": 0.0525, "mean_absolute_difference_as_percent_of_the_mean_size": 3.8, "mean_absolute_difference_in_changes_between_members_as_percent_of_their_mean_size": 20.0}, "ωB97M-V against r²SCAN+rVV10": {"on_each_member's_sign": {"agree": 4, "disagree": 0}, "on_each_pair's_order": {"agree": 5, "disagree": 0, "too_close_to_tell": 1}, "mean_difference": 0.04, "mean_absolute_difference_as_percent_of_the_mean_size": 2.9, "mean_absolute_difference_in_changes_between_members_as_percent_of_their_mean_size": 18.8}}}]}